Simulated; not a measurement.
{"material": "F-43m CdS(110) on Fddd Sc₂Te₃(001)", "family": "junctions of semiconductors and insulators", "design": {"substrate": "Sc2Te3", "film": "CdS F-43m", "fit": 1}, "method": "One abrupt interface between two stoichiometric slabs in vacuum, at 0 K, with the film strained to the substrate. Indices are on the axes of each space group's standard setting. Each crystal was relaxed beforehand in r²SCAN+rVV10 in VASP. The learned potential PET-MAD ranked its faces and endings, and with D3 chose the arrangement, and but for magnetic metals and some other magnets set the film's thinning and inner displacements and each slab's far face, which DFT holds as they are. r²SCAN+rVV10 in our DFT code (PAW, 480 eV, dipole correction) relaxed up to 6 Å on each side of the interface, and the same atoms of each slab alone, for up to three pairs of endings. The values are those of the pair with the highest work of separation less the cost of its two cuts, which is the potential's less what the bare slabs gain in DFT. Band edges are those of the unstrained bulk crystals in HSE06, plus any spin–orbit shift from r²SCAN in VASP, lined up by the atoms' potentials in each slab's middle, and followed to the interface along any field there.", "check_against_measurements": {"summary": "The valence offsets were compared with published measurements on 103 pairs, whatever face was measured, and the conduction offsets on 40, many of them derived from measured gaps. They were 0.91 and 0.93 eV off (root mean square). Half of the valence offsets were within 0.38 eV, but 19 missed by over 1 eV, and the worst by 3.9 eV. Sorted afterwards, those with a face that is said to be made neutral by a partly filled plane, or with a warning of a field, did no better than predicting no change, and those with a gap of over 6 eV were about 1.2 eV off. The work and the dipole are unchecked. About a fifth of the library was added after this comparison: most of its magnets, ordered alloys and semimetals, every crystal of over 24 atoms, and those with Pr, Nd or a noble gas.", "properties": {"valence offset": {"bar": "missed, with a mean error in a change of 0.92 eV, against a bar of 0.35 and 1.76 for predicting no change", "least_change_taken_as_resolved": "0.95 eV"}, "conduction offset": {"bar": "missed, with a mean error in a change of 0.70 eV, against a bar of 0.35 and 1.42 for predicting no change", "least_change_taken_as_resolved": "0.95 eV"}}}, "known_limit": "Our DFT code often warns that a k-mesh, which is shifted off Γ, lacks the crystal's symmetry. For 107 bulk crystals with that warning, the HSE06 gaps were within 0.1 eV of VASP's. Its effect on the slabs is untested.", "warnings": ["Nothing tests how far the two crystals would react in time, or whether this interface could be grown. Other faces, endings or oxygen contents can give very different values."], "caution": "Some of these results are doubtful; see the notes after them.", "substrate": {"formula": "Sc2Te3", "space_group": "Fddd", "lattice_lengths_A": [8.261, 11.688, 24.725], "face": "(001)", "cells_in_the_ending": 1, "outer_planes_before_relaxing": "ScTe₂, Sc₂Te₂ at 2.1 Å", "on_the_relaxed_bare_face": "each element's outermost atom lies at a depth of 0.0 Å for Te and 0.5 Å for Sc", "hse06_gap_eV": 0.33, "r2scan_rvv10_gap_without_spin_orbit_coupling_eV": 0.25, "spin_orbit_coupling_included": true, "bare_ionisation_energy_eV": 4.74, "bare_electron_affinity_eV": 4.41}, "film": {"formula": "CdS", "space_group": "F-43m", "lattice_lengths_A": [5.862, 5.862, 5.862], "face": "(110)", "cells_in_the_ending": 1, "outer_planes_before_relaxing": "CdS, CdS at 2.1 Å", "on_the_relaxed_bare_face": "each element's outermost atom lies at a depth of 0.0 Å for S and 0.6 Å for Cd", "note": "The lattice lengths are the unstrained crystal's, and the bare levels the strained film's.", "hse06_gap_eV": 2.11, "r2scan_rvv10_gap_without_spin_orbit_coupling_eV": 1.5, "spin_orbit_coupling_included": true, "bare_ionisation_energy_eV": 6.68, "bare_electron_affinity_eV": 4.57}, "fit": "2 cells of CdS(110) on 1 of Sc₂Te₃(001), with [1-12] along [110], in 48.3 Å² and 84 atoms; the film is strained by −0.3% and −0.4% in the plane and +0.4% along its normal", "values": {"valence_offset_eV": -1.93, "conduction_offset_eV": -0.15, "work_of_separation_J_per_m2": 0.94, "shortest_distance_across_A": 2.7, "interface_dipole_eV": 0.01, "alignment": "between types I and II, as the two conduction edges are nearly level"}, "standard_errors": {}, "definitions": {"valence_offset_eV": "The film's valence edge less the substrate's.", "conduction_offset_eV": "The film's conduction edge less the substrate's.", "work_of_separation_J_per_m2": "The energy to part the interface into two relaxed slabs, with the film still strained.", "shortest_distance_across_A": "The shortest distance between an atom of the substrate and one of the film.", "interface_dipole_eV": "How far joining raises the film's levels against the substrate's, from where a common vacuum level puts them."}, "search": ["the learned potential PET-MAD, with D3's dispersion, relaxed 32 placings, and has a work of separation of 0.97 J/m² for this one", "Sc₂Te₃ ends, before relaxing and in one cell of its face, in ScTe₂, Sc₂Te₂ at 2.1 Å", "CdS ends, before relaxing and in one cell of its face, in CdS, CdS at 2.1 Å"], "other_endings": [], "bonding": "shortest distance across 2.70 Å (S–Sc, the film's atom first); contacts within 1.17 times their covalent radii and 0.7 Å of both atoms' shortest: S–Sc 4.1 per nm² at 2.70 Å, Cd–Te 4.1 per nm² at 2.77–2.86 Å, Cd–Sc 2.1 per nm² at 3.06 Å", "structure": {"cell_A": [[7.156, 0.0, 0.0], [2.388, 6.746, 0.0], [0.0, 0.0, 60.48]], "symbols": "Te Te Sc Sc Te Te Sc Sc Te Te Te Te Sc Sc Te Te Sc Sc Te Te Te Te Sc Sc Te Te Sc Sc Te Te Te Te Sc Sc Te Te Sc Sc Te Te Cd S Cd S Cd S Cd S Cd S Cd S Cd S Cd S Cd S Cd S Cd S Cd S Cd S Cd S Cd S Cd S Cd S Cd S Cd S Cd S Cd S Cd S", "substrate_atoms": 40, "positions_from_the_learned_potential_A": [[7.02, 4.97, 7.4], [2.53, 1.78, 7.4], [4.77, 3.38, 7.95], [3.58, 0.0, 9.44], [6.02, 1.58, 9.65], [3.52, 5.17, 9.65], [8.35, 3.37, 9.44], [4.77, 3.38, 11.64], [2.4, 1.71, 11.57], [7.15, 5.04, 11.57], [3.58, 5.06, 13.65], [5.96, 1.69, 13.65], [1.19, 3.37, 13.67], [4.77, 3.37, 15.69], [7.14, 5.08, 15.7], [2.4, 1.66, 15.7], [2.39, 6.75, 15.71], [1.19, 3.37, 17.73], [5.96, 1.69, 17.76], [3.58, 5.06, 17.76], [2.39, 1.69, 19.83], [7.16, 5.06, 19.83], [0.0, -0.0, 19.86], [8.35, 3.37, 21.88], [3.6, 5.03, 21.88], [5.95, 1.71, 21.88], [5.97, 6.75, 21.89], [0.0, -0.0, 23.91], [7.16, 5.06, 23.94], [2.39, 1.69, 23.94], [5.96, 1.68, 25.97], [3.59, 5.04, 25.95], [5.97, 6.75, 26.04], [2.43, 6.73, 28.01], [2.39, 1.7, 28.06], [7.16, 5.04, 28.06], [4.78, 3.41, 28.01], [5.94, 6.73, 30.15], [3.51, 5.0, 30.05], [5.89, 1.63, 29.98], [7.36, 2.71, 52.43], [7.11, 5.06, 53.08], [8.22, 5.85, 50.98], [3.45, 5.0, 50.8], [7.04, 2.48, 48.73], [7.04, 5.02, 48.82], [8.19, 5.83, 46.71], [3.43, 4.99, 46.71], [6.99, 2.46, 44.63], [7.01, 4.99, 44.63], [8.19, 5.83, 42.55], [3.43, 4.99, 42.55], [6.99, 2.46, 40.47], [7.01, 4.99, 40.47], [8.19, 5.83, 38.39], [3.43, 4.99, 38.39], [7.06, 2.49, 36.36], [7.02, 5.03, 36.27], [8.14, 5.97, 34.17], [3.25, 4.84, 34.48], [7.31, 2.65, 32.15], [6.98, 5.19, 32.06], [4.98, 6.08, 52.43], [2.34, 1.69, 53.08], [3.44, 2.47, 50.98], [5.83, 1.63, 50.8], [4.65, 5.86, 48.73], [2.27, 1.65, 48.82], [3.42, 2.46, 46.71], [5.81, 1.62, 46.71], [4.61, 5.83, 44.63], [2.23, 1.62, 44.63], [3.42, 2.46, 42.55], [5.81, 1.62, 42.55], [4.61, 5.83, 40.47], [2.23, 1.62, 40.47], [3.42, 2.46, 38.39], [5.81, 1.62, 38.39], [4.64, 5.84, 36.38], [2.29, 1.61, 36.27], [3.55, 2.32, 34.17], [6.0, 1.73, 34.18], [4.53, 5.73, 32.64], [2.44, 1.48, 32.06]], "relaxed_positions_A": [[7.02, 4.97, 7.4], [2.53, 1.78, 7.4], [4.77, 3.38, 7.95], [3.58, 0.0, 9.44], [6.02, 1.58, 9.65], [3.52, 5.17, 9.65], [8.35, 3.37, 9.44], [4.77, 3.38, 11.64], [2.4, 1.71, 11.57], [7.15, 5.04, 11.57], [3.58, 5.06, 13.65], [5.96, 1.69, 13.65], [1.19, 3.37, 13.67], [4.77, 3.37, 15.69], [7.14, 5.08, 15.7], [2.4, 1.66, 15.7], [2.39, 6.75, 15.71], [1.19, 3.37, 17.73], [5.96, 1.69, 17.76], [3.58, 5.06, 17.76], [2.39, 1.69, 19.83], [7.16, 5.06, 19.83], [0.0, 0.0, 19.86], [8.35, 3.37, 21.88], [3.6, 5.03, 21.88], [5.95, 1.71, 21.88], [5.97, 6.75, 21.89], [0.0, 0.0, 23.91], [7.16, 5.06, 23.94], [2.39, 1.69, 23.94], [5.96, 1.68, 25.98], [3.59, 5.04, 25.97], [5.97, 6.74, 26.02], [2.41, 6.74, 28.01], [2.38, 1.69, 28.07], [7.15, 5.04, 28.07], [4.77, 3.39, 28.02], [5.94, 6.73, 30.13], [3.5, 5.0, 30.06], [5.89, 1.64, 30.0], [7.38, 2.7, 52.45], [7.13, 5.06, 53.1], [8.24, 5.85, 51.0], [3.46, 5.0, 50.82], [7.06, 2.48, 48.75], [7.06, 5.02, 48.85], [8.21, 5.83, 46.73], [3.45, 4.99, 46.73], [7.01, 2.46, 44.65], [7.03, 4.99, 44.65], [8.21, 5.83, 42.57], [3.45, 4.99, 42.57], [7.01, 2.46, 40.49], [7.03, 4.99, 40.49], [8.21, 5.83, 38.41], [3.45, 4.99, 38.41], [7.07, 2.49, 36.36], [7.03, 5.04, 36.3], [8.14, 5.97, 34.18], [3.25, 4.84, 34.51], [7.33, 2.66, 32.14], [6.97, 5.19, 32.08], [5.0, 6.08, 52.45], [2.36, 1.69, 53.1], [3.46, 2.47, 51.0], [5.85, 1.63, 50.82], [4.67, 5.86, 48.75], [2.29, 1.64, 48.85], [3.44, 2.46, 46.73], [5.83, 1.62, 46.73], [4.63, 5.83, 44.65], [2.25, 1.62, 44.65], [3.44, 2.46, 42.57], [5.83, 1.62, 42.57], [4.63, 5.83, 40.49], [2.25, 1.62, 40.49], [3.44, 2.46, 38.41], [5.83, 1.62, 38.41], [4.65, 5.84, 36.38], [2.3, 1.61, 36.3], [3.55, 2.32, 34.18], [6.01, 1.73, 34.19], [4.51, 5.72, 32.64], [2.43, 1.47, 32.08]], "largest_force_eV_per_A": 0.055}, "notes_on_the_results": {"warnings": ["r²SCAN all but closes Sc₂Te₃'s gap, so its edges are less sure."]}, "run_times": ["structure search with the learned potential PET-MAD and D3 (84 atoms): 135 s on 16 vCPUs (Intel Xeon).", "r²SCAN+rVV10 potentials and edges of a bulk crystal in our DFT code, 2 runs (2 to 20 atoms): 13 to 26 s each on 16 vCPUs (Intel Xeon).", "HSE06 band edges of a bulk crystal in our DFT code (20 atoms): 36 s on 60 vCPUs (AMD EPYC).", "HSE06 band edges of a bulk crystal in our DFT code (2 atoms): 7 s on 16 vCPUs (Intel Xeon).", "r²SCAN+rVV10 relaxation of a slab in our DFT code, 3 runs (40 to 84 atoms): 48 to 293 s each on 16 vCPUs (AMD EPYC, Intel Xeon).", "r²SCAN+rVV10 single point of a slab in our DFT code, 3 runs (40 to 84 atoms): 39 to 162 s each on 16 vCPUs (AMD EPYC, Intel Xeon)."]}